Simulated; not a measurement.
{"subject": "Diffusion of P in place of Si, with one Si vacancy, along the Σ5 (310)[001] symmetric tilt boundary of CoSi2 (fluorite)", "series": ["Vacancies, alone or with a guest, diffusing along the Σ5 (310)[001] symmetric tilt boundary of CoSi2 (fluorite), in which the moving element changes", "Diffusion of P in place of Si, with one Si vacancy, along grain boundaries of CoSi2 (fluorite), in which the boundary changes"], "method": "Plane-wave PAW r²SCAN, at a cutoff of 510 eV, with no spin–orbit coupling, zero-point energy, tunnelling or entropy. The periodic cell has 174 sites and one defect, 8.4 Å from its images. Its size is fixed, as are the atoms at its second boundary, 12.4 Å away. The perfect crystal's cell has 96 sites, and meshes that are about as dense. The perfect crystal's lowest form was also relaxed in r²SCAN in a cell of 324 sites. That changes its lowest energy by -0.11 eV in r²SCAN, and the segregation energies count from there. PBEsol and RPBE take r²SCAN's change. The perfect crystal's barriers are still the smaller cell's. A learned potential proposed the defect's forms and the hops between them, some of several atoms at once, within about 4.5 Å of the boundary. An optimiser of ours then relaxed on r²SCAN's forces the forms that might be lowest, and the forms and saddles of the lowest routes, aiming at 0.03 eV/Å, on 4 k-points and with a Gaussian smearing of 0.25 eV. Those runs had no spin. It passed by those of the host's hops that the potential, corrected by the case's DFT results, put about 0.3 eV or more under their route's top. For some lesser hop it found only a path that stays under the route's top, and no saddle. Hops in which atoms pass from site to site in a ring round the cell, or that take an antisite about half its width from the rest of the defect, were left out. Each relaxed hop was traced from end to end, in steps that move no atom by more than about 1 Å, so a short one may have no points but its ends and its top. No frequencies were calculated. Each energy is a single point on 26 k-points, with a search for lower electronic states, extrapolated from a smearing of 0.15 eV. There the program solves a few k-points and interpolates to the rest, and the search's trials take a coarser mesh. The other methods are such single points on r²SCAN's deciding structures, on 26 k-points, scaled to their own volume of CoSi2: PBEsol (390 eV, lengths × 0.9993) and RPBE (390 eV, lengths × 1.0144). Lengths, charges and moments are r²SCAN's. A route is a chain of hops that carries P on without end, at least partly along the named direction, and its migration barrier is its highest point over that defect's lowest form. A guest and its vacancy or extra atom travel together, within about half the cell's width, so routes on which they part are left out. Of the host's atoms only Si was sent from site to site, so forms and routes with antisites weren't sought, though any that turned up count. They could raise or lower the barrier. Each migration barrier counts from the lowest state in its own cell, so where the boundary binds the mover it can have a higher one than the crystal and still carry more.", "known_errors": "In random cases without a gap, a second search, twice as hard and on another potential, changed the easiest direction's value by 0.03 eV on average (2% of the mean value), and by over 0.1 eV in 4 of 32, and the other direction's by 0.02 eV on average (1% of the mean value), and by over 0.1 eV in 3 of 32. In tests, mostly of metals' grain boundaries, a new search in a cell of about twice the area changed the easiest direction's value by 0.15 eV on average (8% of the mean value), and by over 0.1 eV in 7 of 12, and the other direction's by 0.13 eV on average (6% of the mean value), and by over 0.1 eV in 3 of 11. One ordered boundary or interface at 0 K isn't a real one, which is more disordered and has many routes. ", "lab_check": "Too few measurements could be compared to pass or fail our migration barriers in conducting compounds. The mean error of r²SCAN was 1.56 eV for 3 loosely measured activation energies of guests in films of TiN (205% of their size, with all of ours too high). Such measurements disagree widely, and a film may have open gaps between its grains.", "clean_boundary": {"method": "r²SCAN", "crystal": "fluorite", "sigma": 5, "disorientation_deg": 36.87, "energy_J_m2": 1.29, "excess_volume_A": 0.22, "roomiest_hole_radius_A": 2.49, "roomiest_hole_radius_in_the_bulk_A": 2.3, "repeat_in_coincidence_cells": 2, "found_by": "A search of 6,984 trials on interatomic potentials, ranked by the learned PET-MAD, varied the grains' slide, the boundary's number of atoms and its repeat, at the crystal's composition. r²SCAN relaxed the lowest candidates, and this is the lowest of those that ended soundly, or the simplest that ties with it. Another form lies within 3% of its energy."}, "doubts": ["At the boundary a lone Si vacancy's lowest form has antisites in r²SCAN. Those weren't sought systematically beside the guest, so the pair may be only metastable, and its values don't compare with that vacancy's.", "Some of these results are doubtful; see the notes after them."], "in_the_perfect_crystal": [{"defect": "P in place of Si, with one Si vacancy", "searched": {"PET-MAD": {"starts": 105, "forms": 16, "paths": 53}, "r²SCAN": {"forms": 4, "paths": 4, "further_tops_looked_at": 1}}, "forms": [{"form": "A", "P": {"neighbours_A": {"Co": [2.22, 2.22, 2.23, 2.24], "Si": [2.67, 2.67, 2.67, 2.68, 2.68]}, "next_atom_beyond_those_A": 3.68, "Voronoi_volume_A3": 13.5, "from_the_nearest_Si_site_A": 0.02, "Bader_charge_e": -0.4}, "emptiest_Si_site_before_it_was_emptied": {"neighbours_A": {"Co": [2.3, 2.3, 2.3, 2.3], "Si": [2.66, 2.66, 2.66, 2.66, 2.66, 2.66]}, "next_atom_beyond_those_A": 3.76, "Voronoi_volume_A3": 13.5}, "nearest_atom_to_that_site_now_A": 2.14, "P_to_that_A": 2.68, "over_the_lowest_form_eV": {"r²SCAN": 0.0}}, {"form": "B", "P": {"neighbours_A": {"Co": [2.19, 2.2, 2.24, 2.32], "Si": [2.6, 2.63, 2.71, 2.78, 2.79]}, "next_atom_beyond_those_A": 3.7, "Voronoi_volume_A3": 14.5, "from_the_nearest_Si_site_A": 0.08, "Bader_charge_e": -0.44}, "emptiest_Si_site_before_it_was_emptied": {"neighbours_A": {"Co": [2.3, 2.3, 2.3, 2.3], "Si": [2.66, 2.66, 2.66, 2.66, 2.66, 2.66]}, "next_atom_beyond_those_A": 3.76, "Voronoi_volume_A3": 13.5}, "nearest_atom_to_that_site_now_A": 2.15, "P_to_that_A": 2.64, "host_atoms_well_off_their_sites": 1, "over_the_lowest_form_eV": {"r²SCAN": 1.07}}], "main_hops": [{"hop": 1, "between_forms": ["B", "B"], "atoms_that_move_A": [["P", 2.62]], "P_at_the_top": {"neighbours_A": {"Co": [2.19, 2.19], "Si": [2.41, 2.47]}, "next_atom_beyond_those_A": 2.72, "Voronoi_volume_A3": 15.6, "Bader_charge_e": -0.57}, "top_over_its_two_ends_eV": {"r²SCAN": [0.57, 0.57]}, "top_over_the_lowest_form_eV": {"r²SCAN": 1.64}}, {"hop": 2, "between_forms": ["A", "B"], "atoms_that_move_A": [["Co", 2.5]], "Co_at_the_top": {"neighbours_A": {"P": [2.1], "Si": [2.18, 2.18]}, "next_atom_beyond_those_A": 2.7, "Voronoi_volume_A3": 14.9, "Bader_charge_e": -0.12, "moment_muB": 1.21}, "top_over_its_two_ends_eV": {"r²SCAN": [1.98, 0.9]}, "top_over_the_lowest_form_eV": {"r²SCAN": 1.98}}, {"hop": 3, "between_forms": ["A", "one that isn't listed"], "atoms_that_move_A": [["Si", 2.73]], "Si_at_the_top": {"neighbours_A": {"Co": [2.12, 2.13]}, "next_atom_beyond_those_A": 2.61, "Voronoi_volume_A3": 15.5, "Bader_charge_e": 0.8}, "top_over_the_lowest_form_eV": {"r²SCAN": 2.0}}], "lowest_route_in_any_direction": {"hops_in_a_repeat": 10, "repeat_A": 3.76, "highest_hop": 3, "migration_barrier_eV": {"r²SCAN": 2.0, "PBEsol": 1.88, "RPBE": 1.77}}}], "at_the_boundary": [{"defect": "P in place of Si, with one Si vacancy", "searched": {"PET-MAD": {"starts": 663, "forms": 481, "paths": 865}, "r²SCAN": {"forms": 67, "paths": 50, "further_tops_looked_at": 28}}, "forms": [{"form": "A", "P": {"height_A": 1.1, "neighbours_A": {"Co": [2.13], "Si": [2.33, 2.34, 2.42, 2.43]}, "next_atom_beyond_those_A": 2.82, "Voronoi_volume_A3": 14.6, "from_the_nearest_Si_site_A": 0.15, "Bader_charge_e": -1.3}, "emptiest_Si_site_before_it_was_emptied": {"height_A": 0.02, "neighbours_A": {"Co": [2.24, 2.26, 2.27], "Si": [2.42, 2.46, 2.46, 2.66]}, "next_atom_beyond_those_A": 2.93, "Voronoi_volume_A3": 13.5}, "nearest_atom_to_that_site_now_A": 2.2, "P_to_that_A": 3.57, "over_the_lowest_form_eV": {"r²SCAN": 0.0}}, {"form": "B", "P": {"height_A": 1.04, "neighbours_A": {"Co": [2.15], "Si": [2.34, 2.34, 2.44, 2.46, 2.78, 2.86]}, "next_atom_beyond_those_A": 3.3, "Voronoi_volume_A3": 14.9, "from_the_nearest_Si_site_A": 0.11, "Bader_charge_e": -1.26}, "emptiest_Si_site_before_it_was_emptied": {"height_A": 0.02, "neighbours_A": {"Co": [2.24, 2.26, 2.27], "Si": [2.42, 2.46, 2.46, 2.66]}, "next_atom_beyond_those_A": 2.93, "Voronoi_volume_A3": 13.5}, "nearest_atom_to_that_site_now_A": 2.21, "P_to_that_A": 3.55, "over_the_lowest_form_eV": {"r²SCAN": 0.06}}, {"form": "C", "P": {"height_A": 0.01, "neighbours_A": {"Co": [2.19, 2.2, 2.21], "Si": [2.38, 2.42, 2.42]}, "next_atom_beyond_those_A": 2.75, "Voronoi_volume_A3": 13.1, "from_the_nearest_Si_site_A": 0.1, "Bader_charge_e": -0.85}, "emptiest_Si_site_before_it_was_emptied": {"height_A": 0.96, "neighbours_A": {"Co": [2.18], "Si": [2.39, 2.44, 2.46, 2.51, 2.67, 2.7]}, "next_atom_beyond_those_A": 3.3, "Voronoi_volume_A3": 15.0}, "nearest_atom_to_that_site_now_A": 2.11, "P_to_that_A": 3.65, "over_the_lowest_form_eV": {"r²SCAN": 0.61}}, {"form": "D", "P": {"height_A": 1.05, "neighbours_A": {"Co": [2.14], "Si": [2.32, 2.35, 2.41, 2.52, 2.78, 2.84]}, "next_atom_beyond_those_A": 3.28, "Voronoi_volume_A3": 14.8, "from_the_nearest_Si_site_A": 0.11, "Bader_charge_e": -1.26, "moment_muB": -0.0}, "emptiest_Si_site_before_it_was_emptied": {"height_A": 0.01, "neighbours_A": {"Co": [2.25, 2.26, 2.31, 2.32], "Si": [2.42, 2.43, 2.67]}, "next_atom_beyond_those_A": 3.09, "Voronoi_volume_A3": 13.7}, "nearest_atom_to_that_site_now_A": 2.13, "P_to_that_A": 3.72, "over_the_lowest_form_eV": {"r²SCAN": 0.78}}, {"form": "E", "P": {"height_A": 0.2, "neighbours_A": {"Co": [2.15, 2.25], "Si": [2.23, 2.28, 2.37]}, "next_atom_beyond_those_A": 3.03, "Voronoi_volume_A3": 15.9, "from_the_nearest_Si_site_A": 1.56, "Bader_charge_e": -1.34}, "emptiest_Si_site_before_it_was_emptied": {"height_A": 0.02, "neighbours_A": {"Co": [2.24, 2.26, 2.27], "Si": [2.42, 2.46, 2.46, 2.66]}, "next_atom_beyond_those_A": 2.93, "Voronoi_volume_A3": 13.5}, "nearest_atom_to_that_site_now_A": 2.17, "P_to_that_A": 2.18, "over_the_lowest_form_eV": {"r²SCAN": 0.81}}, {"form": "F", "P": {"height_A": 1.0, "neighbours_A": {"Co": [2.15], "Si": [2.34, 2.37, 2.43, 2.53, 2.8, 2.85]}, "next_atom_beyond_those_A": 3.35, "Voronoi_volume_A3": 15.5, "from_the_nearest_Si_site_A": 0.07, "Bader_charge_e": -1.2}, "emptiest_Si_site_before_it_was_emptied": {"height_A": 1.84, "neighbours_A": {"Co": [2.33, 2.35, 2.36, 2.55], "Si": [2.52, 2.63, 2.64, 2.69, 2.88]}, "next_atom_beyond_those_A": 3.13, "Voronoi_volume_A3": 14.5}, "nearest_atom_to_that_site_now_A": 2.26, "P_to_that_A": 3.3, "over_the_lowest_form_eV": {"r²SCAN": 1.57}}, {"form": "G", "P": {"height_A": 1.12, "neighbours_A": {"Co": [2.21, 2.22, 2.35, 2.36], "Si": [2.3, 2.52, 2.77, 2.77, 2.85]}, "next_atom_beyond_those_A": 3.41, "Voronoi_volume_A3": 13.5, "from_the_nearest_Si_site_A": 0.28, "Bader_charge_e": -0.77, "moment_muB": 0.0}, "emptiest_Si_site_before_it_was_emptied": {"height_A": 0.07, "neighbours_A": {"Co": [2.33, 2.35, 2.37, 2.4], "Si": [2.46, 2.58, 2.67, 2.9, 2.9, 2.95]}, "next_atom_beyond_those_A": 3.34, "Voronoi_volume_A3": 13.3}, "nearest_atom_to_that_site_now_A": 2.35, "P_to_that_A": 3.11, "host_atoms_well_off_their_sites": 1, "over_the_lowest_form_eV": {"r²SCAN": 1.92}}, {"form": "H", "P": {"height_A": 0.28, "neighbours_A": {"Co": [2.18, 2.29, 2.36, 2.37], "Si": [2.45]}, "next_atom_beyond_those_A": 2.76, "Voronoi_volume_A3": 14.8, "from_the_nearest_Si_site_A": 0.75, "Bader_charge_e": -0.55}, "emptiest_Si_site_before_it_was_emptied": {"height_A": 1.31, "neighbours_A": {"Co": [2.23, 2.23, 2.28, 2.3], "Si": [2.5, 2.53, 2.54, 2.62, 2.78]}, "next_atom_beyond_those_A": 3.38, "Voronoi_volume_A3": 12.8}, "nearest_atom_to_that_site_now_A": 2.11, "P_to_that_A": 2.67, "host_atoms_well_off_their_sites": 1, "over_the_lowest_form_eV": {"r²SCAN": 2.14}}], "main_hops": [{"hop": 1, "between_forms": ["E", "C"], "atoms_that_move_A": [["P", 2.23]], "P_at_the_top": {"height_A": 0.04, "neighbours_A": {"Co": [2.13, 2.71], "Si": [2.46, 2.47, 2.49, 2.74, 2.76]}, "next_atom_beyond_those_A": 2.93, "Voronoi_volume_A3": 14.9, "Bader_charge_e": -0.65}, "top_over_its_two_ends_eV": {"r²SCAN": [1.18, 1.38]}, "top_over_the_lowest_form_eV": {"r²SCAN": 1.99}}, {"hop": 2, "between_forms": ["one that isn't listed", "one that isn't listed"], "atoms_that_move_A": [["Si", 2.4]], "Si_at_the_top": {"height_A": 2.31, "neighbours_A": {"Co": [2.13, 2.14]}, "next_atom_beyond_those_A": 2.7, "Voronoi_volume_A3": 16.5, "Bader_charge_e": 0.74}, "top_over_the_lowest_form_eV": {"r²SCAN": 2.37}}, {"hop": 3, "between_forms": ["one that isn't listed", "one that isn't listed"], "atoms_that_move_A": [["Si", 2.53]], "Si_at_the_top": {"height_A": 2.0, "neighbours_A": {"Co": [2.14, 2.24]}, "next_atom_beyond_those_A": 2.5, "Voronoi_volume_A3": 15.9, "Bader_charge_e": 0.49}, "top_over_the_lowest_form_eV": {"r²SCAN": 2.38}}, {"hop": 4, "between_forms": ["F", "D"], "atoms_that_move_A": [["Si", 3.01]], "Si_at_the_top": {"height_A": 0.73, "neighbours_A": {"Si": [2.34, 2.47, 2.73], "Co": [2.35, 2.58, 2.72, 2.73, 2.78]}, "next_atom_beyond_those_A": 2.94, "Voronoi_volume_A3": 15.7, "Bader_charge_e": 0.22}, "top_over_its_two_ends_eV": {"r²SCAN": [0.83, 1.62]}, "top_over_the_lowest_form_eV": {"r²SCAN": 2.39}}, {"hop": 5, "between_forms": ["one that isn't listed", "one that isn't listed"], "atoms_that_move_A": [["Si", 2.7]], "Si_at_the_top": {"height_A": 0.68, "neighbours_A": {"Co": [2.11, 2.11]}, "next_atom_beyond_those_A": 2.66, "Voronoi_volume_A3": 16.6, "Bader_charge_e": 0.82}, "top_over_the_lowest_form_eV": {"r²SCAN": 2.87}}, {"hop": 6, "between_forms": ["one that isn't listed", "one that isn't listed"], "atoms_that_move_A": [["P", 1.85], ["Co", 1.39], ["Si", 1.17]], "P_at_the_top": {"height_A": 0.24, "neighbours_A": {"Co": [2.19], "Si": [2.25]}, "next_atom_beyond_those_A": 2.51, "Voronoi_volume_A3": 16.7, "Bader_charge_e": -0.85}, "top_over_the_lowest_form_eV": {"r²SCAN": 2.89}}, {"hop": 7, "between_forms": ["one that isn't listed", "one that isn't listed"], "atoms_that_move_A": [["P", 2.23], ["Co", 1.33], ["Si", 1.08]], "P_at_the_top": {"height_A": 0.92, "neighbours_A": {"Co": [2.12], "Si": [2.21, 2.26, 2.47]}, "next_atom_beyond_those_A": 2.74, "Voronoi_volume_A3": 16.6, "Bader_charge_e": -1.18}, "top_over_the_lowest_form_eV": {"r²SCAN": 2.93}}, {"hop": 8, "between_forms": ["H", "G"], "atoms_that_move_A": [["P", 2.4]], "P_at_the_top": {"height_A": 0.54, "neighbours_A": {"Co": [2.09, 2.1], "Si": [2.14]}, "next_atom_beyond_those_A": 2.85, "Voronoi_volume_A3": 16.2, "Bader_charge_e": -0.68}, "top_over_its_two_ends_eV": {"r²SCAN": [0.82, 1.04]}, "top_over_the_lowest_form_eV": {"r²SCAN": 2.96}}], "lowest_route_along_[001]": {"hops_in_a_repeat": 22, "repeat_A": {"[001]": 10.63, "[1-30]": 0.0}, "highest_hop": 4, "migration_barrier_eV": {"r²SCAN": 2.39, "PBEsol": 2.11, "RPBE": 2.01}}, "lowest_route_along_[1-30]": {"hops_in_a_repeat": 17, "repeat_A": {"[001]": 0.0, "[1-30]": 8.41}, "highest_hop": 8, "migration_barrier_eV": {"r²SCAN": 2.96, "PBEsol": 2.85, "RPBE": 2.63}}}], "result": {"in the perfect crystal": {"migration_barrier_eV": {"r²SCAN": 2.0, "PBEsol": 1.88, "RPBE": 1.77}}, "along [001]": {"migration_barrier_eV": {"r²SCAN": 2.39, "PBEsol": 2.11, "RPBE": 2.01}}, "along [1-30]": {"migration_barrier_eV": {"r²SCAN": 2.96, "PBEsol": 2.85, "RPBE": 2.63}}, "segregation_energy_eV_negative_if_bound": {"r²SCAN": -1.91, "PBEsol": -1.74, "RPBE": -1.6}, "easiest_top_over_the_lowest_state_in_the_perfect_crystal_eV": {"r²SCAN": 0.49, "PBEsol": 0.36, "RPBE": 0.41}, "easiest_direction_less_the_perfect_crystal_eV": {"r²SCAN": 0.39, "PBEsol": 0.23, "RPBE": 0.24}, "agreement": "The methods agree on the sign. In r²SCAN, PBEsol and RPBE the migration barrier is higher along the boundary. They span 0.16 eV, or 41% of the largest.", "with_the_segregation_energy_counted": {"about": "That difference plus the segregation energy is the change in the activation energy of the flux that this defect carries, while it's dilute and in equilibrium with the perfect crystal. A strongly bound one soon fills its sites, and then gains less. Another defect may carry more.", "easiest_direction_less_the_perfect_crystal_eV": {"r²SCAN": -1.51, "PBEsol": -1.52, "RPBE": -1.36}, "agreement": "The methods agree on the sign. In r²SCAN, PBEsol and RPBE that flux has a lower activation energy along the boundary. They span 0.16 eV, or 11% of the largest."}, "log10_rates": {"about": "The common logarithm of (kT/h) exp(−E/kT), per second, with that migration barrier as E. The prefactor is assumed, and entropies and correlation are left out, so it may be off by a few powers of ten. It's for a defect that is already there.", "at_100_C": {"easiest direction": {"r²SCAN": -19.4, "PBEsol": -15.6, "RPBE": -14.3, "spread": 5.1}, "perfect crystal": {"r²SCAN": -14.1, "PBEsol": -12.5, "RPBE": -11.0, "spread": 3.1}}, "at_400_C": {"easiest direction": {"r²SCAN": -4.7, "PBEsol": -2.7, "RPBE": -1.9, "spread": 2.8}, "perfect crystal": {"r²SCAN": -1.8, "PBEsol": -0.9, "RPBE": -0.1, "spread": 1.7}}}}, "structures": {"of": "P in place of Si, with one Si vacancy, at the boundary, relaxed in r²SCAN", "cell_A": [[10.6311, 0.0, 0.0], [0.0, 8.4046, 0.0], [0.0, 0.0, 24.8159]], "boundary_at_z_A": 12.41, "symbols": "Co Co Co Co Co Co Co Co Co Co Si Si Si Si Si Si Si Si Si Si Si Si Si Si Si Si Si Si Si Si Co Co Co Co Co Co Co Co Co Co Co Co Co Co Co Co Co Co Co Co Co Co Co Co Co Co Co Co Co Co Co Co Co Co Co Co Co Co Co Co Co Co Co Co Co Co Co Co Si Si Si Si Si Si Si Si Si Si Si Si Si Si Si Si Si Si Si Si Si Si Si Si Si Si Si Si Si Si Si Si Si Si Si Si Si Si Si Si Si Si Si Si Si Si Si Si Si Si Si Si Si Si Si Si Si Si Si Si Si Si Si Si Si Si Si Si Si Si Si Si Si Si Si Si Si Si Si Si Si Si Si Si Si Si Si Si Si Si Si Si Si Si P", "lowest_form_A": [[2.72, 0.79, 0.03], [8.02, 0.85, 0.06], [5.47, 6.51, 1.22], [7.83, 4.4, 1.83], [2.63, 4.32, 1.97], [8.08, 4.06, 22.85], [5.45, 6.57, 23.54], [0.08, 6.29, 23.7], [10.61, 3.74, 24.37], [4.04, 4.79, 24.64], [3.66, 7.07, 0.01], [0.06, 6.96, 0.96], [9.3, 2.71, 1.14], [1.3, 2.67, 1.15], [3.94, 2.69, 1.15], [6.72, 2.5, 1.17], [1.42, 0.26, 1.95], [9.24, 0.24, 1.96], [4.04, 0.05, 1.97], [6.64, 0.03, 1.98], [1.36, 8.12, 22.98], [9.35, 8.11, 22.99], [9.25, 2.19, 23.51], [1.4, 2.17, 23.52], [6.73, 2.35, 23.58], [3.94, 2.54, 23.59], [6.38, 4.64, 24.62], [8.87, 5.31, 24.75], [1.8, 5.15, 24.79], [7.25, 7.15, 24.79], [5.31, 1.78, 2.73], [10.61, 1.85, 2.81], [2.66, 7.72, 3.63], [7.99, 7.73, 3.68], [10.6, 5.19, 4.45], [5.31, 5.14, 4.6], [7.94, 2.67, 5.34], [2.67, 2.64, 5.37], [10.61, 0.16, 6.15], [5.29, 0.16, 6.24], [2.67, 6.0, 7.0], [7.95, 6.04, 7.04], [0.0, 3.56, 7.86], [5.29, 3.42, 8.04], [2.44, 0.87, 8.83], [8.02, 0.99, 8.82], [0.09, 7.28, 9.53], [5.29, 6.8, 9.63], [8.21, 4.5, 10.36], [2.52, 4.37, 10.41], [5.27, 1.9, 11.03], [10.63, 2.12, 11.49], [-0.06, 4.76, 11.94], [6.6, 3.65, 12.2], [7.91, 7.68, 12.43], [2.68, 7.52, 12.46], [5.16, 1.84, 13.55], [2.78, 3.96, 14.22], [8.02, 4.09, 14.35], [5.32, 6.62, 15.12], [0.03, 6.6, 15.17], [7.95, 0.72, 16.01], [2.65, 0.7, 16.05], [0.03, 3.23, 16.84], [5.33, 3.27, 16.93], [2.68, 5.76, 17.7], [7.98, 5.78, 17.73], [0.01, 8.28, 18.55], [5.33, 8.27, 18.59], [7.98, 2.39, 19.42], [2.66, 2.38, 19.41], [10.62, 4.88, 20.21], [5.32, 4.9, 20.32], [8.03, 7.48, 21.15], [2.67, 7.45, 21.16], [10.63, 1.37, 21.95], [5.32, 1.63, 22.03], [2.46, 4.04, 22.77], [9.25, 6.0, 2.78], [1.36, 5.99, 2.81], [3.99, 5.96, 2.89], [6.66, 6.0, 3.02], [9.23, 3.53, 3.62], [6.61, 3.48, 3.66], [1.35, 3.5, 3.67], [3.98, 3.47, 3.68], [1.32, 0.99, 4.49], [4.0, 0.98, 4.51], [6.61, 0.98, 4.53], [9.29, 1.02, 4.5], [1.32, 6.86, 5.3], [3.99, 6.87, 5.35], [9.29, 6.87, 5.34], [6.62, 6.88, 5.38], [1.32, 4.35, 6.14], [9.28, 4.36, 6.16], [4.0, 4.28, 6.26], [6.62, 4.31, 6.28], [9.29, 1.86, 7.03], [1.29, 1.84, 7.03], [3.91, 1.78, 7.13], [6.67, 1.82, 7.08], [1.36, 7.67, 7.7], [9.25, 7.75, 7.8], [3.96, 7.7, 7.94], [6.63, 7.72, 7.92], [9.39, 5.34, 8.66], [1.31, 5.27, 8.68], [6.68, 5.18, 8.72], [3.94, 5.16, 8.72], [9.36, 2.71, 9.57], [3.76, 2.62, 9.55], [1.25, 2.68, 9.59], [6.81, 2.83, 9.7], [3.92, 0.16, 10.55], [6.59, 0.1, 10.38], [9.28, 0.38, 10.68], [1.38, 0.35, 10.85], [1.37, 6.25, 11.07], [9.27, 6.36, 11.06], [3.91, 6.02, 11.18], [6.7, 5.95, 11.18], [4.18, 3.68, 12.18], [1.66, 3.39, 12.36], [8.82, 3.34, 12.32], [6.99, 1.37, 12.39], [12.09, -0.21, 14.32], [1.33, 5.72, 13.53], [9.31, 5.81, 13.53], [6.7, 5.73, 13.55], [3.93, 5.86, 13.58], [9.19, 8.2, 14.34], [6.55, 8.37, 14.34], [3.99, 8.39, 14.28], [1.4, 2.42, 15.22], [9.26, 2.44, 15.24], [6.61, 2.46, 15.2], [3.99, 2.39, 15.36], [1.39, 4.9, 16.0], [4.0, 4.92, 16.03], [9.3, 4.93, 16.05], [6.66, 4.94, 16.06], [9.31, 7.45, 16.87], [6.63, 7.44, 16.88], [4.02, 7.44, 16.87], [1.33, 7.43, 16.89], [9.3, 1.56, 17.71], [6.65, 1.56, 17.73], [1.34, 1.55, 17.73], [4.0, 1.55, 17.75], [9.3, 4.06, 18.52], [1.35, 4.07, 18.54], [6.66, 4.1, 18.59], [3.99, 4.08, 18.6], [1.35, 6.59, 19.41], [9.31, 6.6, 19.41], [6.66, 6.6, 19.45], [3.99, 6.59, 19.44], [9.31, 0.71, 20.21], [1.36, 0.68, 20.24], [6.64, 0.73, 20.27], [4.01, 0.72, 20.29], [1.28, 3.16, 21.06], [9.33, 3.18, 21.08], [3.93, 3.25, 21.1], [6.7, 3.25, 21.11], [1.32, 5.75, 21.84], [6.73, 5.72, 21.89], [9.33, 5.73, 21.91], [3.96, 5.67, 22.04], [6.66, 8.32, 22.75], [4.03, 8.32, 22.78], [-0.0, 1.43, 13.51]], "top_of_the_easiest_route_A": [[2.72, 0.79, 0.03], [8.02, 0.85, 0.06], [5.47, 6.51, 1.22], [7.83, 4.4, 1.83], [2.63, 4.32, 1.97], [8.08, 4.06, 22.85], [5.45, 6.57, 23.54], [0.08, 6.29, 23.7], [10.61, 3.74, 24.37], [4.04, 4.79, 24.64], [3.66, 7.07, 0.01], [0.06, 6.96, 0.96], [9.3, 2.71, 1.14], [1.3, 2.67, 1.15], [3.94, 2.69, 1.15], [6.72, 2.5, 1.17], [1.42, 0.26, 1.95], [9.24, 0.24, 1.96], [4.04, 0.05, 1.97], [6.64, 0.03, 1.98], [1.36, 8.12, 22.98], [9.35, 8.11, 22.99], [9.25, 2.19, 23.51], [1.4, 2.17, 23.52], [6.73, 2.35, 23.58], [3.94, 2.54, 23.59], [6.38, 4.64, 24.62], [8.87, 5.31, 24.75], [1.8, 5.15, 24.79], [7.25, 7.15, 24.79], [5.32, 1.77, 2.73], [10.6, 1.85, 2.81], [2.66, 7.72, 3.64], [8.0, 7.72, 3.67], [10.6, 5.18, 4.44], [5.3, 5.14, 4.58], [7.95, 2.63, 5.37], [2.67, 2.63, 5.35], [10.61, 0.12, 6.2], [5.34, 0.15, 6.24], [2.65, 6.01, 7.01], [7.97, 6.04, 7.0], [0.02, 3.5, 7.8], [5.34, 3.46, 7.96], [2.57, 0.94, 8.77], [7.98, 0.97, 8.97], [0.01, 6.86, 9.56], [5.26, 6.74, 9.59], [8.17, 4.48, 10.33], [2.57, 4.32, 10.44], [5.22, 1.81, 11.14], [10.5, 2.14, 11.42], [-0.05, 4.85, 11.72], [6.61, 3.52, 12.18], [7.69, 7.56, 12.49], [2.68, 7.56, 12.47], [5.22, 1.81, 13.57], [2.68, 4.05, 14.23], [8.02, 4.1, 14.36], [5.29, 6.62, 15.14], [-0.02, 6.63, 15.13], [7.97, 0.74, 16.0], [2.63, 0.73, 16.03], [0.02, 3.25, 16.83], [5.31, 3.29, 16.91], [2.66, 5.78, 17.7], [7.97, 5.8, 17.73], [0.0, 8.29, 18.54], [5.32, 8.29, 18.58], [7.97, 2.41, 19.41], [2.66, 2.39, 19.41], [10.62, 4.89, 20.21], [5.31, 4.91, 20.3], [8.03, 7.48, 21.15], [2.67, 7.46, 21.16], [10.63, 1.37, 21.95], [5.32, 1.63, 22.03], [2.46, 4.04, 22.77], [9.26, 6.0, 2.78], [1.36, 5.99, 2.82], [3.98, 5.96, 2.88], [6.67, 6.0, 3.01], [9.23, 3.52, 3.63], [6.62, 3.47, 3.68], [1.35, 3.5, 3.66], [3.99, 3.47, 3.67], [1.31, 0.98, 4.51], [4.02, 0.97, 4.52], [6.62, 0.97, 4.52], [9.31, 0.99, 4.52], [1.32, 6.86, 5.33], [3.99, 6.86, 5.35], [9.3, 6.86, 5.35], [6.63, 6.87, 5.37], [1.32, 4.34, 6.13], [9.29, 4.34, 6.15], [3.99, 4.29, 6.24], [6.64, 4.31, 6.24], [9.28, 1.79, 7.08], [1.33, 1.8, 7.02], [3.96, 1.8, 7.08], [6.69, 1.79, 7.15], [1.31, 7.68, 7.86], [9.28, 7.71, 7.91], [3.96, 7.68, 7.88], [6.65, 7.69, 7.95], [9.35, 5.21, 8.61], [1.32, 5.17, 8.67], [6.69, 5.18, 8.68], [3.92, 5.12, 8.69], [9.34, 2.72, 9.5], [3.9, 2.65, 9.53], [1.26, 2.66, 9.56], [6.7, 2.83, 9.72], [3.92, 0.06, 10.36], [6.47, -0.03, 10.44], [1.15, 0.29, 10.52], [1.49, 6.28, 11.08], [9.06, 6.48, 11.06], [3.92, 6.01, 11.18], [6.62, 5.83, 11.19], [4.24, 3.76, 12.27], [1.69, 3.22, 12.3], [8.87, 3.5, 12.38], [3.37, 1.27, 12.38], [7.91, 1.34, 11.67], [1.26, 5.74, 13.47], [9.29, 5.82, 13.48], [6.64, 5.68, 13.57], [3.89, 5.9, 13.6], [9.1, 8.2, 14.28], [1.42, 8.2, 14.32], [6.54, 8.43, 14.33], [4.01, 8.38, 14.37], [1.37, 2.45, 15.21], [9.28, 2.44, 15.21], [6.65, 2.48, 15.2], [3.98, 2.44, 15.3], [1.34, 4.94, 15.99], [3.97, 4.93, 16.04], [9.29, 4.95, 16.04], [6.65, 4.96, 16.06], [9.3, 7.46, 16.86], [6.62, 7.47, 16.86], [3.99, 7.46, 16.9], [1.31, 7.44, 16.86], [9.3, 1.58, 17.7], [6.64, 1.58, 17.71], [1.33, 1.56, 17.72], [3.99, 1.57, 17.73], [9.29, 4.08, 18.52], [1.34, 4.08, 18.54], [6.65, 4.11, 18.58], [3.98, 4.1, 18.59], [1.34, 6.6, 19.41], [9.31, 6.61, 19.41], [6.66, 6.62, 19.45], [3.98, 6.6, 19.44], [9.3, 0.72, 20.2], [1.35, 0.69, 20.23], [6.64, 0.74, 20.27], [4.01, 0.73, 20.28], [1.28, 3.17, 21.05], [9.33, 3.18, 21.07], [3.93, 3.26, 21.1], [6.69, 3.26, 21.1], [1.32, 5.76, 21.84], [6.73, 5.72, 21.88], [9.33, 5.73, 21.9], [3.96, 5.67, 22.04], [6.66, 8.32, 22.75], [4.03, 8.32, 22.78], [10.59, 1.39, 13.43]]}, "notes_on_the_results": {"doubts": ["For P in place of Si, with one Si vacancy, at the boundary: its route along [001] passes a form with an atom on another element's site, and such routes weren't sought systematically."]}, "run_times": ["search for forms and paths on the learned potential PET-MAD, 3 runs (173 atoms): 48 to 14,685 s each on 16 vCPUs (AMD EPYC, AMD EPYC 9755).", "r²SCAN relaxations of forms, paths and saddles in the DFT code, 32 runs (173 atoms): 14 to 166 s each on one H100.", "force constants on the learned potential PET-MAD, from which DFT's optimiser starts, 28 runs (173 atoms): 52 to 474 s each on 8 vCPUs (AMD EPYC, AMD EPYC 9755, Intel Xeon).", "search for forms and paths on the learned potential PET-MAD, 22 runs (95 to 173 atoms): 2 to 2,184 s each on 8 vCPUs (AMD EPYC, AMD EPYC 9755, Intel Xeon).", "r²SCAN single point, with a search for lower electronic states, in the DFT code, 19 runs (95 to 324 atoms): 45 to 90 s each on one H100.", "PBEsol stresses of the perfect crystal, for its lattice, in the DFT code (3 atoms): 6 s on 16 vCPUs (AMD EPYC).", "PBEsol single point, with a search for lower electronic states, in the DFT code, 6 runs (173 atoms): 20 to 23 s each on one H100.", "RPBE stresses of the perfect crystal, for its lattice, in the DFT code (3 atoms): 6 s on 16 vCPUs (AMD EPYC).", "RPBE single point, with a search for lower electronic states, in the DFT code, 6 runs (173 atoms): 21 to 26 s each on one H100.", "r²SCAN single point, with a search for lower electronic states, in the DFT code (174 atoms): 42 s on one H200.", "PBEsol single point, with a search for lower electronic states, in the DFT code (174 atoms): 25 s on one H200.", "RPBE single point, with a search for lower electronic states, in the DFT code (174 atoms): 19 s on one H200.", "r²SCAN relaxations of forms, paths and saddles in the DFT code, 6 runs (95 atoms): 347 to 1,019 s each on 8 vCPUs (AMD EPYC 9755, Intel Xeon).", "r²SCAN single point, with a search for lower electronic states, in the DFT code, 6 runs (95 to 96 atoms): 340 to 878 s each on 8 vCPUs (AMD EPYC, AMD EPYC 9755, Intel Xeon).", "r²SCAN single point, with a search for lower electronic states, in the DFT code, in which at least one calculation stopped for want of memory (95 atoms): 810 s on 8 vCPUs (Intel Xeon).", "PBEsol single point, with a search for lower electronic states, in the DFT code, 4 runs (95 to 96 atoms): 149 to 494 s each on 8 vCPUs (AMD EPYC, AMD EPYC 9755, Intel Xeon).", "RPBE single point, with a search for lower electronic states, in the DFT code, 4 runs (95 to 96 atoms): 137 to 273 s each on 8 vCPUs (AMD EPYC, AMD EPYC 9755, Intel Xeon).", "r²SCAN relaxation (95 atoms): 93 s on 8 vCPUs (AMD EPYC 9755).", "r²SCAN relaxation (323 atoms): 15 s on one H100."]}